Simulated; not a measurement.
{"formula": "Sc2RuAl4Ge2", "space_group": "I4/mmm", "property": "Bader charges", "method": {"name": "r²SCAN, with Bader's analysis of the density", "program": "our DFT code", "known_error": "In our tests on over 100 crystals, our DFT code's and VASP's mean charges of an element differed by 0.01 e in the median, and by about 0.3 e at most, in perchlorates, where our DFT code's match a calculation with all the electrons."}, "notes": ["A Bader charge is not an oxidation state: in a salt it's usually smaller, and in an alloy it also counts how the atoms share the space.", "Our own script averages the atoms' charges, and gives any maximum of the density on a bond between two like atoms of a non-metal or metalloid to those atoms.", "Electrons between the atoms, as in an electride, count as an atom's unless the density has a maximum there."], "values": {"mean_charges_e": {"Sc": 1.5, "Ru": -5.01, "Al": 1.56, "Ge": -2.1}, "mean_basin_volumes_Å3": {"Sc": 12.2, "Ru": 37.8, "Al": 8.6, "Ge": 31.3}}, "structure": {"cell": {"a": 4.09, "c": 19.064}, "sites": [["Sc", "4e", 0, 0, 0.184], ["Ru", "2a", 0, 0, 0], ["Al", "8g", 0, 0.5, 0.0714], ["Ge", "4e", 0, 0, 0.3289]], "relaxed_in": "r²SCAN", "starting_structure": "a guess, made by putting other elements into a structure that a learned potential had relaxed, and scaling its cell"}, "ground_state": {"method": "r²SCAN", "program": "our DFT code", "energy_above_hull_meV_per_atom": 18, "magnetic_order": "none"}, "run_times": {"this_property": ["Our DFT code, r²SCAN single point with Bader charges (9 atoms, 576 k-points): 19 s on 4 vCPUs (AMD EPYC)."]}}